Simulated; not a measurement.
{"material": "Amm2 BaTiO₃(100) on P4₂/nmc HfO₂(001)", "family": "junctions of semiconductors and insulators", "design": {"substrate": "HfO2 P4_2/nmc", "film": "BaTiO3 Amm2", "fit": 1}, "method": "One abrupt interface between two stoichiometric slabs in vacuum, at 0 K, with the film strained to the substrate. Indices are on the axes of each space group's standard setting. Each crystal was relaxed beforehand in r²SCAN+rVV10 in VASP. The learned potential PET-MAD ranked its faces and endings, and with D3 chose the arrangement, and but for magnetic metals and some other magnets set the film's thinning and inner displacements and each slab's far face, which DFT holds as they are. r²SCAN+rVV10 in our DFT code (PAW, 480 eV, dipole correction) relaxed up to 6 Å on each side of the interface, and the same atoms of each slab alone, for up to three pairs of endings. The values are those of the pair with the highest work of separation less the cost of its two cuts, which is the potential's less what the bare slabs gain in DFT. Band edges are those of the unstrained bulk crystals in HSE06, plus any spin–orbit shift from r²SCAN in VASP, lined up by the atoms' potentials in each slab's middle, and followed to the interface along any field there.", "check_against_measurements": {"summary": "The valence offsets were compared with published measurements on 103 pairs, whatever face was measured, and the conduction offsets on 40, many of them derived from measured gaps. They were 0.91 and 0.93 eV off (root mean square). Half of the valence offsets were within 0.38 eV, but 19 missed by over 1 eV, and the worst by 3.9 eV. Sorted afterwards, those with a face that is said to be made neutral by a partly filled plane, or with a warning of a field, did no better than predicting no change, and those with a gap of over 6 eV were about 1.2 eV off. The work and the dipole are unchecked. About a fifth of the library was added after this comparison: most of its magnets, ordered alloys and semimetals, every crystal of over 24 atoms, and those with Pr, Nd or a noble gas.", "properties": {"valence offset": {"bar": "missed, with a mean error in a change of 0.92 eV, against a bar of 0.35 and 1.76 for predicting no change", "least_change_taken_as_resolved": "0.95 eV"}, "conduction offset": {"bar": "missed, with a mean error in a change of 0.70 eV, against a bar of 0.35 and 1.42 for predicting no change", "least_change_taken_as_resolved": "0.95 eV"}}}, "warnings": ["Nothing tests how far the two crystals would react in time, or whether this interface could be grown. Other faces, endings or oxygen contents can give very different values."], "caution": "Some of these results are doubtful; see the notes after them.", "substrate": {"formula": "HfO2", "space_group": "P4_2/nmc", "lattice_lengths_A": [3.564, 3.564, 5.152], "face": "(001)", "cells_in_the_ending": 1, "outer_planes_before_relaxing": "O, Hf at 1.0 Å, O at 2.1 Å, O at 2.6 Å", "on_the_relaxed_bare_face": "each element's outermost atom lies at a depth of 0.0 Å for O and 0.9 Å for Hf", "hse06_gap_eV": 6.3, "r2scan_rvv10_gap_without_spin_orbit_coupling_eV": 5.16, "spin_orbit_coupling_included": true, "bare_ionisation_energy_eV": 9.08, "bare_electron_affinity_eV": 2.77}, "film": {"formula": "BaTiO3", "space_group": "Amm2", "lattice_lengths_A": [3.972, 5.668, 5.683], "face": "(100)", "cells_in_the_ending": 1, "outer_planes_before_relaxing": "TiO₂, BaO at 2.0 Å", "on_the_relaxed_bare_face": "each element's outermost atom lies at a depth of 0.0 Å for O, 0.1 Å for Ti and 1.9 Å for Ba", "note": "The lattice lengths are the unstrained crystal's, and the bare levels the strained film's.", "hse06_gap_eV": 3.52, "r2scan_rvv10_gap_without_spin_orbit_coupling_eV": 2.44, "spin_orbit_coupling_included": true, "bare_ionisation_energy_eV": 7.56, "bare_electron_affinity_eV": 4.04}, "fit": "4 cells of BaTiO₃(100) on 5 of HfO₂(001), with [01-1] along [120], in 63.5 Å² and 205 atoms; the film is strained by −0.6% and −0.8% in the plane and +0.6% along its normal", "values": {"valence_offset_eV": 0.81, "conduction_offset_eV": -1.98, "work_of_separation_J_per_m2": 1.56, "shortest_distance_across_A": 1.92, "interface_dipole_eV": -0.71, "alignment": "straddling (type I), with the lower conduction edge in BaTiO₃ and the higher valence edge in BaTiO₃"}, "standard_errors": {}, "definitions": {"valence_offset_eV": "The film's valence edge less the substrate's.", "conduction_offset_eV": "The film's conduction edge less the substrate's.", "work_of_separation_J_per_m2": "The energy to part the interface into two relaxed slabs, with the film still strained.", "shortest_distance_across_A": "The shortest distance between an atom of the substrate and one of the film.", "interface_dipole_eV": "How far joining raises the film's levels against the substrate's, from where a common vacuum level puts them."}, "search": ["the learned potential PET-MAD, with D3's dispersion, relaxed 48 placings of 2 pairs of endings, and has a work of separation of 1.53 J/m² for this one", "HfO₂ ends, before relaxing and in one cell of its face, in O, Hf at 1.0 Å, O at 2.1 Å, O at 2.6 Å", "BaTiO₃ ends, before relaxing and in one cell of its face, in TiO₂, BaO at 2.0 Å"], "other_endings": ["in the same DFT with BaTiO₃ ending in BaO, TiO₂ at 2.0 Å, which ranks 1.18 J/m² behind: valence offset +4.48 eV, conduction offset +1.69 eV, dipole −0.67 eV and work of separation 0.38 J/m², with a bare ionisation energy of 3.93 eV for BaTiO₃ and Ba–O nearest across (its joined cell's furthest atom, of O, moved 0.33 Å; less sure, for a field in a slab, next to no gap in the joined cell and states deep in a bare slab's gap)"], "bonding": "shortest distance across 1.92 Å (Ti–O, the film's atom first); contacts within 1.17 times their covalent radii and 0.7 Å of both atoms' shortest: Ti–O 6.3 per nm² at 1.92–2.36 Å, O–Hf 4.7 per nm² at 1.99–2.24 Å", "structure": {"cell_A": [[3.564, 7.128, 0.0], [-7.128, 3.564, 0.0], [0.0, 0.0, 50.4]], "symbols": "O Hf O O Hf O O Hf O O Hf O O Hf O O Hf O O Hf O O Hf O O Hf O O Hf O O Hf O O Hf O O Hf O O Hf O O Hf O O Hf O O Hf O O Hf O O Hf O O Hf O O Hf O O Hf O O Hf O O Hf O O Hf O O Hf O O Hf O O Hf O O Hf O O Hf O O Hf O O Hf O O Hf O O Hf O O Hf O Ba O Ti O O Ba O Ti O O Ba O Ti O O Ba O Ti O O Ba O Ti O O Ba O Ti O O Ba O Ti O O Ba O Ti O O Ba O Ti O O Ba O Ti O O Ba O Ti O O Ba O Ti O O Ba O Ti O O Ba O Ti O O Ba O Ti O O Ba O Ti O O Ba O Ti O O Ba O Ti O O Ba O Ti O O Ba O Ti O O", "substrate_atoms": 105, "positions_from_the_learned_potential_A": [[-1.81, 3.57, 6.55], [-1.8, 5.35, 7.49], [-3.59, 5.36, 8.42], [-1.8, 3.57, 9.15], [-3.59, 3.56, 10.13], [-3.57, 5.35, 11.13], [-1.78, 3.56, 11.72], [-1.78, 5.35, 12.74], [-3.56, 5.35, 13.78], [-1.78, 3.56, 14.28], [-3.56, 3.56, 15.31], [-3.56, 5.35, 16.35], [-1.78, 3.56, 16.85], [-1.78, 5.35, 17.89], [-3.57, 5.48, 18.9], [-1.75, 3.67, 19.5], [-3.6, 3.48, 20.45], [-3.78, 5.43, 21.46], [-1.96, 3.48, 22.08], [-2.06, 5.34, 22.82], [-3.54, 5.0, 24.02], [-1.81, 7.14, 6.55], [-1.8, 8.92, 7.49], [-3.59, 8.92, 8.42], [-1.8, 7.14, 9.15], [-3.59, 7.13, 10.13], [-3.57, 8.91, 11.13], [-1.78, 7.13, 11.72], [-1.78, 8.91, 12.74], [-3.56, 8.91, 13.78], [-1.78, 7.13, 14.28], [-3.56, 7.13, 15.31], [-3.56, 8.91, 16.35], [-1.78, 7.13, 16.85], [-1.78, 8.91, 17.89], [-3.57, 8.9, 18.93], [-1.74, 7.23, 19.44], [-3.51, 7.19, 20.42], [-3.7, 8.93, 21.5], [-1.92, 7.19, 22.03], [-2.11, 9.0, 23.09], [-3.84, 8.2, 24.04], [-5.37, 3.57, 6.55], [-5.37, 5.35, 7.49], [-0.02, 1.79, 8.42], [-5.37, 3.57, 9.15], [3.54, 7.13, 10.13], [-0.0, 1.78, 11.13], [-5.34, 3.56, 11.72], [-5.35, 5.35, 12.74], [0.0, 1.78, 13.78], [-5.35, 3.56, 14.28], [0.0, 0.0, 15.31], [0.0, 1.78, 16.35], [-5.35, 3.56, 16.85], [-5.35, 5.35, 17.89], [-0.01, 1.82, 18.98], [-5.36, 3.61, 19.37], [-3.51, 10.64, 20.45], [-0.28, 1.55, 21.67], [-5.3, 3.49, 21.89], [-5.3, 5.14, 23.25], [-6.28, 3.57, 24.14], [1.76, 3.57, 6.55], [1.76, 5.35, 7.49], [-0.02, 5.36, 8.42], [1.76, 3.57, 9.15], [-0.02, 3.56, 10.13], [-0.0, 5.35, 11.13], [-5.34, 7.13, 11.72], [1.78, 5.35, 12.74], [-0.0, 5.35, 13.78], [1.78, 3.56, 14.28], [0.0, 3.56, 15.31], [-0.0, 5.35, 16.35], [1.78, 3.56, 16.85], [1.78, 5.35, 17.89], [0.01, 5.5, 18.87], [1.7, 3.63, 19.67], [-0.08, 3.36, 20.66], [-0.22, 5.22, 21.52], [1.19, 3.4, 22.59], [1.31, 5.16, 23.5], [-0.6, 5.69, 24.13], [1.76, 7.14, 6.55], [-1.8, 1.79, 7.49], [-0.02, 8.92, 8.42], [1.76, 7.14, 9.15], [-0.02, 7.13, 10.13], [-0.0, 8.91, 11.13], [1.78, 7.13, 11.72], [-1.78, 1.78, 12.74], [-3.56, 1.78, 13.78], [1.78, 7.13, 14.28], [0.0, 7.13, 15.31], [-3.56, 1.78, 16.35], [1.78, 7.13, 16.85], [-1.78, 1.78, 17.89], [-3.55, 1.97, 18.85], [1.78, 7.17, 19.55], [-0.0, 6.95, 20.52], [0.05, 8.8, 21.36], [1.43, 6.87, 22.46], [-2.12, 1.64, 23.02], [-3.86, 1.95, 23.99], [0.1, 3.23, 43.81], [-4.34, 7.63, 43.85], [-4.37, 7.71, 41.96], [-5.24, 5.85, 41.94], [1.01, 4.96, 41.94], [0.1, 3.23, 39.89], [-4.34, 7.63, 39.9], [-4.37, 7.76, 37.92], [-5.24, 5.81, 37.92], [1.02, 4.94, 37.92], [0.1, 3.24, 35.92], [-4.34, 7.63, 35.93], [-4.37, 7.76, 33.92], [-5.24, 5.81, 33.93], [1.02, 4.94, 33.93], [0.1, 3.24, 31.93], [-4.34, 7.63, 31.93], [-4.4, 7.75, 29.92], [-5.25, 5.83, 29.97], [1.03, 4.93, 29.94], [0.13, 3.26, 27.77], [-4.41, 7.56, 27.92], [-4.13, 7.89, 25.94], [-5.59, 5.71, 25.45], [1.22, 4.94, 25.63], [1.88, 6.79, 43.81], [-6.12, 4.07, 43.85], [-6.15, 4.15, 41.96], [-3.46, 9.41, 41.94], [-0.77, 1.4, 41.94], [1.88, 6.8, 39.89], [-6.13, 4.07, 39.9], [-6.15, 4.19, 37.92], [-3.46, 9.38, 37.92], [-0.76, 1.37, 37.92], [1.88, 6.8, 35.92], [-6.12, 4.07, 35.93], [-6.15, 4.19, 33.92], [-3.46, 9.38, 33.93], [-0.76, 1.37, 33.93], [1.88, 6.8, 31.93], [-6.12, 4.07, 31.93], [-6.18, 4.23, 29.93], [-3.47, 9.39, 29.91], [-0.76, 1.39, 29.97], [1.85, 6.79, 27.97], [-6.23, 4.27, 27.93], [-5.98, 4.01, 25.99], [-3.46, 9.48, 26.33], [-1.37, 1.65, 24.88], [-3.47, 5.01, 43.81], [-0.78, 5.85, 43.85], [-0.81, 5.93, 41.96], [-1.68, 4.07, 41.94], [-2.55, 6.74, 41.94], [-3.46, 5.01, 39.89], [-0.78, 5.85, 39.9], [-0.81, 5.98, 37.92], [-1.68, 4.03, 37.92], [-2.54, 6.72, 37.92], [-3.47, 5.02, 35.92], [-0.78, 5.85, 35.93], [-0.81, 5.98, 33.92], [-1.68, 4.03, 33.93], [-2.54, 6.72, 33.93], [-3.47, 5.02, 31.93], [-0.78, 5.85, 31.93], [-0.81, 5.95, 29.95], [-1.67, 4.03, 29.94], [-2.53, 6.72, 29.94], [-3.44, 5.05, 27.94], [-0.75, 5.79, 27.98], [-0.85, 6.06, 26.01], [-1.77, 4.01, 26.07], [-2.53, 6.79, 26.05], [-1.68, 8.57, 43.81], [-2.56, 2.29, 43.85], [-2.59, 2.36, 41.96], [0.1, 7.63, 41.94], [-4.33, 3.18, 41.94], [-1.68, 8.58, 39.89], [-2.56, 2.29, 39.9], [-2.59, 2.41, 37.92], [0.11, 7.59, 37.92], [-4.32, 3.16, 37.92], [-1.68, 8.58, 35.92], [-2.56, 2.29, 35.93], [-2.59, 2.41, 33.92], [0.11, 7.59, 33.93], [-4.32, 3.16, 33.93], [-1.68, 8.58, 31.93], [-2.56, 2.29, 31.93], [-2.57, 2.41, 29.92], [0.11, 7.59, 29.96], [-4.3, 3.18, 29.89], [-1.64, 8.56, 28.05], [-2.47, 2.23, 27.92], [-2.68, 2.46, 25.94], [0.07, 7.56, 26.17], [-4.4, 3.23, 26.24]], "relaxed_positions_A": [[-1.81, 3.57, 6.55], [-1.8, 5.35, 7.49], [-3.59, 5.36, 8.42], [-1.8, 3.57, 9.15], [-3.59, 3.56, 10.13], [-3.57, 5.35, 11.13], [-1.78, 3.56, 11.72], [-1.78, 5.35, 12.74], [-3.56, 5.35, 13.78], [-1.78, 3.56, 14.28], [-3.56, 3.56, 15.31], [-3.56, 5.35, 16.35], [-1.78, 3.56, 16.85], [-1.78, 5.35, 17.89], [-3.57, 5.47, 18.89], [-1.76, 3.66, 19.49], [-3.6, 3.48, 20.45], [-3.76, 5.43, 21.44], [-1.95, 3.47, 22.08], [-2.06, 5.34, 22.81], [-3.53, 4.97, 24.0], [-1.81, 7.14, 6.55], [-1.8, 8.92, 7.49], [-3.59, 8.92, 8.42], [-1.8, 7.14, 9.15], [-3.59, 7.13, 10.13], [-3.57, 8.91, 11.13], [-1.78, 7.13, 11.72], [-1.78, 8.91, 12.74], [-3.56, 8.91, 13.78], [-1.78, 7.13, 14.28], [-3.56, 7.13, 15.31], [-3.56, 8.91, 16.35], [-1.78, 7.13, 16.85], [-1.78, 8.91, 17.89], [-3.57, 8.9, 18.92], [-1.74, 7.22, 19.43], [-3.51, 7.19, 20.42], [-3.71, 8.93, 21.5], [-1.92, 7.2, 22.02], [-2.12, 9.0, 23.09], [-3.85, 8.19, 24.03], [-5.37, 3.57, 6.55], [-5.37, 5.35, 7.49], [-0.02, 1.79, 8.42], [-5.37, 3.57, 9.15], [3.54, 7.13, 10.13], [-0.0, 1.78, 11.13], [-5.34, 3.56, 11.72], [-5.35, 5.35, 12.74], [0.0, 1.78, 13.78], [-5.35, 3.56, 14.28], [0.0, 0.0, 15.31], [0.0, 1.78, 16.35], [-5.35, 3.56, 16.85], [-5.35, 5.35, 17.89], [-0.0, 1.81, 18.98], [-5.36, 3.6, 19.36], [-3.51, 10.64, 20.45], [-0.28, 1.55, 21.66], [-5.3, 3.49, 21.88], [-5.3, 5.14, 23.26], [-6.28, 3.56, 24.13], [1.76, 3.57, 6.55], [1.76, 5.35, 7.49], [-0.02, 5.36, 8.42], [1.76, 3.57, 9.15], [-0.02, 3.56, 10.13], [-0.0, 5.35, 11.13], [-5.34, 7.13, 11.72], [1.78, 5.35, 12.74], [0.0, 5.35, 13.78], [1.78, 3.56, 14.28], [0.0, 3.56, 15.31], [0.0, 5.35, 16.35], [1.78, 3.56, 16.85], [1.78, 5.35, 17.89], [0.01, 5.49, 18.87], [1.7, 3.63, 19.66], [-0.08, 3.36, 20.66], [-0.23, 5.22, 21.5], [1.2, 3.4, 22.57], [1.31, 5.16, 23.5], [-0.6, 5.68, 24.12], [1.76, 7.14, 6.55], [-1.8, 1.79, 7.49], [-0.02, 8.92, 8.42], [1.76, 7.14, 9.15], [-0.02, 7.13, 10.13], [-0.0, 8.91, 11.13], [1.78, 7.13, 11.72], [-1.78, 1.78, 12.74], [-3.56, 1.78, 13.78], [1.78, 7.13, 14.28], [0.0, 7.13, 15.31], [-3.56, 1.78, 16.35], [1.78, 7.13, 16.85], [-1.78, 1.78, 17.89], [-3.55, 1.95, 18.85], [1.78, 7.15, 19.54], [-0.01, 6.96, 20.52], [0.05, 8.8, 21.34], [1.42, 6.87, 22.46], [-2.13, 1.64, 23.01], [-3.87, 1.94, 23.97], [0.1, 3.23, 43.81], [-4.34, 7.64, 43.85], [-4.37, 7.71, 41.95], [-5.24, 5.85, 41.93], [1.02, 4.97, 41.93], [0.1, 3.24, 39.89], [-4.34, 7.64, 39.89], [-4.37, 7.76, 37.91], [-5.24, 5.82, 37.92], [1.02, 4.94, 37.92], [0.1, 3.24, 35.92], [-4.34, 7.64, 35.92], [-4.37, 7.76, 33.92], [-5.24, 5.82, 33.92], [1.02, 4.94, 33.92], [0.1, 3.24, 31.92], [-4.34, 7.64, 31.92], [-4.39, 7.75, 29.92], [-5.25, 5.84, 29.96], [1.03, 4.95, 29.93], [0.13, 3.27, 27.78], [-4.4, 7.57, 27.91], [-4.13, 7.89, 25.93], [-5.59, 5.71, 25.41], [1.22, 4.94, 25.62], [1.88, 6.8, 43.81], [-6.12, 4.07, 43.85], [-6.15, 4.15, 41.95], [-3.46, 9.42, 41.93], [-0.77, 1.4, 41.93], [1.88, 6.8, 39.89], [-6.12, 4.07, 39.89], [-6.15, 4.2, 37.91], [-3.46, 9.38, 37.92], [-0.76, 1.38, 37.92], [1.88, 6.81, 35.92], [-6.12, 4.07, 35.92], [-6.15, 4.2, 33.92], [-3.46, 9.38, 33.92], [-0.76, 1.38, 33.92], [1.88, 6.81, 31.92], [-6.12, 4.07, 31.92], [-6.17, 4.23, 29.93], [-3.47, 9.4, 29.9], [-0.76, 1.4, 29.96], [1.85, 6.79, 27.96], [-6.23, 4.27, 27.92], [-5.99, 4.01, 25.98], [-3.46, 9.49, 26.31], [-1.37, 1.66, 24.86], [-3.46, 5.02, 43.81], [-0.78, 5.86, 43.85], [-0.8, 5.93, 41.95], [-1.68, 4.07, 41.93], [-2.55, 6.75, 41.93], [-3.46, 5.02, 39.89], [-0.78, 5.86, 39.89], [-0.8, 5.98, 37.91], [-1.67, 4.03, 37.92], [-2.54, 6.73, 37.92], [-3.46, 5.02, 35.92], [-0.78, 5.86, 35.92], [-0.8, 5.98, 33.92], [-1.67, 4.03, 33.92], [-2.54, 6.73, 33.92], [-3.46, 5.02, 31.92], [-0.78, 5.86, 31.92], [-0.8, 5.95, 29.94], [-1.67, 4.04, 29.93], [-2.53, 6.73, 29.93], [-3.44, 5.05, 27.93], [-0.74, 5.79, 27.97], [-0.84, 6.05, 26.0], [-1.77, 4.01, 26.06], [-2.53, 6.79, 26.03], [-1.68, 8.58, 43.81], [-2.56, 2.29, 43.85], [-2.59, 2.37, 41.95], [0.11, 7.64, 41.93], [-4.33, 3.19, 41.93], [-1.68, 8.58, 39.89], [-2.56, 2.29, 39.89], [-2.59, 2.42, 37.91], [0.11, 7.6, 37.92], [-4.32, 3.16, 37.92], [-1.68, 8.59, 35.92], [-2.56, 2.29, 35.92], [-2.59, 2.42, 33.92], [0.11, 7.6, 33.92], [-4.32, 3.16, 33.92], [-1.68, 8.59, 31.92], [-2.56, 2.29, 31.92], [-2.56, 2.41, 29.92], [0.11, 7.6, 29.95], [-4.3, 3.19, 29.88], [-1.64, 8.56, 28.03], [-2.47, 2.23, 27.9], [-2.68, 2.47, 25.94], [0.08, 7.56, 26.16], [-4.41, 3.25, 26.23]], "largest_force_eV_per_A": 0.047}, "notes_on_the_results": {"warnings": ["The joined cell has rearranged, moving an atom of O in HfO₂ by 2.0 Å and an atom of O in BaTiO₃ by 1.3 Å, and another search could end elsewhere.", "The crystals have begun to react or mix, and the values include that. These atoms have lost at least half of their shortest bonds to their own crystal, and are bonded to the other: 1 O of BaTiO₃ (from Ti to Hf)."]}, "run_times": ["structure search with the learned potential PET-MAD and D3 (205 atoms): 477 s on 16 vCPUs (Intel Xeon).", "r²SCAN+rVV10 potentials and edges of a bulk crystal in our DFT code, 2 runs (5 to 6 atoms): 4 to 17 s each on 16 vCPUs (AMD EPYC, Intel Xeon).", "HSE06 band edges of a bulk crystal in our DFT code, 2 runs (5 to 6 atoms): 7 to 19 s each on 16 vCPUs (AMD EPYC, Intel Xeon).", "r²SCAN+rVV10 relaxation of a slab in our DFT code, 5 runs (100 to 205 atoms): 42 to 978 s each on 16 vCPUs (AMD EPYC).", "r²SCAN+rVV10 single point of a slab in our DFT code, 5 runs (100 to 205 atoms): 48 to 709 s each on 16 vCPUs (AMD EPYC, Intel Xeon)."]}